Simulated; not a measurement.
{"formula": "Y7Fe2Se2", "space_group": "Imm2", "property": "magnetic ground state among collinear orders", "method": {"name": "r²SCAN", "program": "dft", "known_error": "On metals of V to Ni other than oxides and halides in our tests, it told rightly whether a magnet has a net moment or is an antiferromagnet in 82 of 96, made strong magnets' net moments 14% too large on average, and gave moments to 13 of 22 that have no magnetic order. Its competing phases and elements may have used any of our builds. Put on one zero, their energies agreed within 0.13 meV per atom in nine of ten, but about one magnetic run in fifty ended in another state."}, "notes": ["The moments are spins alone, and a site's is that within a sphere whose radius is about 0.4 of its atom's shortest bond.", "A label such as Y2 counts that element's sites, in the structure's order.", "Plain r²SCAN's moments in the antiferromagnetic metals that we tested were about right where the measured ones are large, but 1 to 2 μB too high where those are about 2 μB or less. Plain r²SCAN also gives moments, small or large, to many metals that have no magnetic order."], "caution": "Some of these results are doubtful; see the notes after them.", "structure": {"cell": {"a": 3.934, "b": 15.248, "c": 9.273}, "sites": [["Y", "2a", 0, 0, 0], ["Y", "4d", 0, 0.1235, 0.4031], ["Y", "4d", 0, 0.3139, 0.6174], ["Y", "4d", 0, 0.3625, 0.2472], ["Fe", "4d", 0, 0.2377, 0.9179], ["Se", "2a", 0, 0, 0.6537], ["Se", "2b", 0, 0.5, 0.748]], "relaxed_in": "r²SCAN", "starting_structure": "a guess, made by putting other elements into a known structure and scaling its cell"}, "values": {"magnetic_order": "antiferromagnetic", "kind_of_order_is_decided_in_this_method": true, "net_moment_μB_per_formula_unit": 0.0, "site_moments_μB": {"Y2": [0.26, -0.26], "Y3": [0.03, -0.03], "Y4": [0.14, -0.14], "Fe": [2.52, -2.52]}, "list_of_orders": [{"order": "the ground state's order (spins opposed in none of the Fe–Fe pairs at 3.91 Å, all at 5.14 Å and none at 7.03 Å)", "energy_meV_per_magnetic_atom": -19.4}, {"order": "spins opposed in none of the Fe–Fe pairs at 3.91 Å, all at 5.14 Å and all at 7.03 Å", "energy_meV_per_magnetic_atom": -9.2}, {"order": "spins opposed in none of the Fe–Fe pairs at 3.91 Å, half at 5.14 Å and none at 7.03 Å", "energy_meV_per_magnetic_atom": -4.1}, {"order": "spins opposed in none of the Fe–Fe pairs at 3.91 Å, half at 5.14 Å and all at 7.03 Å", "energy_meV_per_magnetic_atom": -0.1}, {"order": "parallel spins on Fe", "energy_meV_per_magnetic_atom": 0}, {"order": "spins opposed in all of the Fe–Fe pairs at 3.91 Å, half at 5.14 Å and none at 7.03 Å", "energy_meV_per_magnetic_atom": 157}]}, "ground_state": {"method": "r²SCAN", "program": "dft", "energy_above_hull_meV_per_atom": 75}, "notes_on_the_results": {"notes": ["By their coarse meshes of k-points, the list's energies can be several meV off.", "Spins are parallel out to 3.93 Å, and opposed in all of the Fe–Fe pairs at 5.05 Å and in none at 7.25 Å. The spins form alternating (001) layers, 4.6 Å apart.", "This is the lowest state found from nine collinear starts. The list's distances and energies, per Fe, are from rougher runs with fewer k-points, on the structure relaxed from parallel spins. With the two compared states relaxed and with the full k-points, this state lies 38 meV per Fe below the state whose large Fe spins are parallel. The list leaves out further states, from +11.1 up."]}}